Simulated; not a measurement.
{"formula": "CaAgAu", "space_group": "Pnma", "property": "Bader charges", "method": {"name": "r²SCAN, with Bader's analysis of the density", "program": "our DFT code", "known_error": "In our tests on over 100 crystals, our DFT code's and VASP's mean charges of an element differed by 0.01 e in the median, and by about 0.3 e at most, in perchlorates, where our DFT code's match a calculation with all the electrons."}, "notes": ["A Bader charge is not an oxidation state: in a salt it's usually smaller, and in an alloy it also counts how the atoms share the space.", "Our own script averages the atoms' charges, and gives any maximum of the density on a bond between two like atoms of a non-metal or metalloid to those atoms.", "Electrons between the atoms, as in an electride, count as an atom's unless the density has a maximum there.", "The values leave out spin–orbit coupling."], "caution": "The crystal's structure or ground state is in some doubt; see the notes after the results.", "values": {"mean_charges_e": {"Ca": 1.43, "Ag": -0.31, "Au": -1.12}, "mean_basin_volumes_Å3": {"Ca": 14.1, "Ag": 23.1, "Au": 29.9}}, "structure": {"cell": {"a": 7.28, "b": 4.283, "c": 8.611}, "sites": [["Ca", "4c", 0.0454, 0.25, 0.1869], ["Ag", "4c", 0.1343, 0.25, 0.562], ["Au", "4c", 0.2469, 0.25, 0.8752]], "relaxed_in": "r²SCAN", "starting_structure": "a guess, made by putting other elements into another crystal's structure, and relaxing or resizing it with learned potentials"}, "ground_state": {"method": "r²SCAN", "program": "our DFT code", "energy_above_hull_meV_per_atom": 0, "magnetic_order": "none"}, "notes_on_the_results": {"notes": ["The remaining notes are on the crystal's structure and ground state.", "Learned potentials relaxed some other structures of this formula and put them higher, and DFT didn't calculate them, so one may still be lower."]}, "run_times": {"this_property": ["Our DFT code, r²SCAN single point with Bader charges (12 atoms, 320 k-points): 38 s on 4 vCPUs (AMD EPYC)."]}}